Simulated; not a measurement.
{"formula": "Ni3As", "space_group": "Cmcm", "property": "plasma frequency and Fermi velocity", "method": {"name": "r²SCAN", "program": "The DFT code and BoltzTraP2 26.3.1", "known_error": "In our tests on 28 metals, its plasma frequencies missed the measured ones by 13% in the median and were mostly too high, most of all in the magnets Fe and FeSn, at 1.7 and 2.6 times the measured."}, "notes": ["BoltzTraP2 interpolated the bands from 2518 irreducible k-points. The sums over the Fermi surface are at 300 K, without spin–orbit coupling. The plasma frequency is Drude's, unscreened. All electrons are taken to have one mean free path λ, which isn't calculated. Correlations that make electrons heavier are left out.", "These are the figures of the magnetic order that is given, and can change much with that order."], "caution": "The crystal's structure or ground state is in some doubt; see the notes after the results.", "structure": {"cell": {"a": 3.542, "b": 15.044, "c": 3.555}, "sites": [["Ni", "4c", 0, 0.0576, 0.25], ["Ni", "4c", 0, 0.4403, 0.25], ["Ni", "4c", 0, 0.8111, 0.25], ["As", "4c", 0, 0.6595, 0.25]], "relaxed_in": "r²SCAN", "starting_structure": "a guess, made by putting other elements into another crystal's structure, and relaxing or resizing it with learned potentials"}, "values": {"plasma_frequency_eV": 3.54, "rms_fermi_velocity_1e5_m_per_s": 2.91, "resistivity_times_mean_free_path_1e-16_ohm_m2": 12.5, "lowest_plasma_frequency_eV": 3.06, "highest_plasma_frequency_eV": 4.2, "resistivity_times_mean_free_path_along_best_axis_1e-16_ohm_m2": 8.69, "resistivity_times_mean_free_path_along_worst_axis_1e-16_ohm_m2": 17.5, "spin_polarisation_of_current_percent": 27}, "ground_state": {"method": "r²SCAN", "program": "dft", "energy_above_hull_meV_per_atom": 40, "magnetic_order": "ferromagnetic", "kind_of_order_is_decided_in_this_method": false}, "notes_on_the_results": {"notes": ["The plasma frequency is 4.20 eV along c, 3.25 along a and 3.06 along b, with a root mean square of 3.54.", "The resistivity times λ is 8.69 × 10⁻¹⁶ Ω m² along c, 14.6 along a and 17.5 along b, with a harmonic mean of 12.5.", "The mean plasma frequency is 2.82 eV for the majority spin and 2.14 eV for the minority spin, which add in squares. In these sums the two spins have 0.31 and 0.36 states per eV and atom, with root-mean-square velocities of 3.41 and 2.40 × 10⁵ m/s. With one relaxation time, the current's spin polarisation is 27%, in favour of the majority spin.", "The remaining notes are on the crystal's structure and ground state.", "Another structure of this formula, one built by analogy with a form of Ni₃P, in space group I-4, lies 8 meV per atom below the crystal.", "The magnetic order is undecided, since the lowest states are too close to rank with confidence. DFT often gives a metal weak moments that the real one lacks, so this one's may not be real."]}, "run_times": {"this_property": ["r²SCAN single point with band energies, 12 runs (8 atoms, 1,050 k-points, spin-polarised): from 18 s (bands at 503 k-points) to 59 s (bands at 320 k-points) on 16 vCPUs, summing to 7.0 min.", "BoltzTraP2, band interpolation and Boltzmann transport, 4 runs (8 atoms): from 10 s (16 bands, 152 irreducible k-points) to 65 s (17 bands, 2,518 irreducible k-points) on 4 vCPUs (AMD EPYC), summing to 1.7 min.", "Together these used 2.0 vCPU-hours."]}}